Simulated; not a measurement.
{"series": "The (111) films of Rh (fcc), with Cl on the upper face", "what_changes": "the thickness", "about": "These values are gathered from the members' own records, and the series may have further members that aren't given here. A pair of members is compared in the methods that have both. The methods disagree on it if two put it in opposite orders, each by more than any stated margin, and it's otherwise too close to tell if one is within that margin. Signs are counted likewise. A percentage is null where the mean size is within the margin. Agreement between methods doesn't show that they're right.", "quantities": [{"quantity": "the ballistic conductance per area along [10-1], in 1/(fΩ m²)", "methods_and_checks": ["Plane-wave DFT in VASP, for perfect, free-standing cuts through the crystal, relaxed in r²SCAN, and scaled to each other method's lattice. The cover has one atom in every 2 repeats of the bare film, or 8.0 per nm². It's perfectly ordered, so it changes the bands but scatters nothing. Its atoms lie 2.7 Å apart, in rows that are 4.7 Å apart and run at 60° to [10-1] and 30° to [1-21]. Sizes are nominal. The ballistic conductance counts the open channels at 300 K, and isn't a resistivity. It hasn't been checked against measurements."], "members": [{"member": "0.66 nm, of Rh6Cl", "note": "Cl atoms this close in their rows probably repel one another, so they bind more weakly than in a sparser cover, and their overlap may be much of the change in conductance.", "r²SCAN": 1.57, "PBEsol": 1.6, "RPBE": 1.55}, {"member": "1.10 nm, of Rh10Cl", "note": "It has moments in r²SCAN, unlike the bulk in these runs. r²SCAN tends to overestimate a metal's moments, so they may be too large or spurious. Only r²SCAN's values are of a state with spin, as the other methods' final runs have none, which is part of their spread. In r²SCAN its moments gain under 5 meV, and weren't checked on denser k-points, so the state with no spin may be as low. Cl atoms this close in their rows probably repel one another, so they bind more weakly than in a sparser cover, and their overlap may be much of the change in conductance. In r²SCAN two starts ended in different states of the spins. Of the bare film. The methods differ by over half on the largest moment, which is part of their spread.", "r²SCAN": 1.46, "PBEsol": 1.52, "RPBE": 1.46}], "agreement": {"margin": 0.07, "all methods": {"on_each_member's_sign": {"agree": 2, "disagree": 0}, "on_each_pair's_order": {"agree": 1, "disagree": 0}}, "PBEsol against r²SCAN": {"on_each_member's_sign": {"agree": 2, "disagree": 0}, "on_each_pair's_order": {"agree": 1, "disagree": 0}, "mean_difference": 0.045, "mean_absolute_difference_as_percent_of_the_mean_size": 3.0, "mean_absolute_difference_in_changes_between_members_as_percent_of_their_mean_size": 27.3}, "RPBE against r²SCAN": {"on_each_member's_sign": {"agree": 2, "disagree": 0}, "on_each_pair's_order": {"agree": 1, "disagree": 0}, "mean_difference": -0.01, "mean_absolute_difference_as_percent_of_the_mean_size": 0.7, "mean_absolute_difference_in_changes_between_members_as_percent_of_their_mean_size": 18.2}}}, {"quantity": "the ballistic conductance per area along [1-21], in 1/(fΩ m²)", "methods_and_checks": ["Plane-wave DFT in VASP, for perfect, free-standing cuts through the crystal, relaxed in r²SCAN, and scaled to each other method's lattice. The cover has one atom in every 2 repeats of the bare film, or 8.0 per nm². It's perfectly ordered, so it changes the bands but scatters nothing. Its atoms lie 2.7 Å apart, in rows that are 4.7 Å apart and run at 60° to [10-1] and 30° to [1-21]. Sizes are nominal. The ballistic conductance counts the open channels at 300 K, and isn't a resistivity. It hasn't been checked against measurements."], "members": [{"member": "0.66 nm, of Rh6Cl", "note": "Cl atoms this close in their rows probably repel one another, so they bind more weakly than in a sparser cover, and their overlap may be much of the change in conductance.", "r²SCAN": 1.63, "PBEsol": 1.66, "RPBE": 1.6}, {"member": "1.10 nm, of Rh10Cl", "note": "It has moments in r²SCAN, unlike the bulk in these runs. r²SCAN tends to overestimate a metal's moments, so they may be too large or spurious. Only r²SCAN's values are of a state with spin, as the other methods' final runs have none, which is part of their spread. In r²SCAN its moments gain under 5 meV, and weren't checked on denser k-points, so the state with no spin may be as low. Cl atoms this close in their rows probably repel one another, so they bind more weakly than in a sparser cover, and their overlap may be much of the change in conductance. In r²SCAN two starts ended in different states of the spins. Of the bare film. The methods differ by over half on the largest moment, which is part of their spread.", "r²SCAN": 1.52, "PBEsol": 1.56, "RPBE": 1.51}], "agreement": {"margin": 0.07, "all methods": {"on_each_member's_sign": {"agree": 2, "disagree": 0}, "on_each_pair's_order": {"agree": 1, "disagree": 0}}, "PBEsol against r²SCAN": {"on_each_member's_sign": {"agree": 2, "disagree": 0}, "on_each_pair's_order": {"agree": 1, "disagree": 0}, "mean_difference": 0.035, "mean_absolute_difference_as_percent_of_the_mean_size": 2.2, "mean_absolute_difference_in_changes_between_members_as_percent_of_their_mean_size": 9.1}, "RPBE against r²SCAN": {"on_each_member's_sign": {"agree": 2, "disagree": 0}, "on_each_pair's_order": {"agree": 1, "disagree": 0}, "mean_difference": -0.02, "mean_absolute_difference_as_percent_of_the_mean_size": 1.3, "mean_absolute_difference_in_changes_between_members_as_percent_of_their_mean_size": 18.2}}}, {"quantity": "the adsorption energy over half a molecule, in eV", "methods_and_checks": ["Plane-wave DFT in VASP, for perfect, free-standing cuts through the crystal, relaxed in r²SCAN, and scaled to each other method's lattice. The cover has one atom in every 2 repeats of the bare film, or 8.0 per nm². It's perfectly ordered, so it changes the bands but scatters nothing. Its atoms lie 2.7 Å apart, in rows that are 4.7 Å apart and run at 60° to [10-1] and 30° to [1-21]. Sizes are nominal. The ballistic conductance counts the open channels at 300 K, and isn't a resistivity. It hasn't been checked against measurements."], "members": [{"member": "0.66 nm, of Rh6Cl", "note": "Cl atoms this close in their rows probably repel one another, so they bind more weakly than in a sparser cover, and their overlap may be much of the change in conductance.", "r²SCAN": -1.37, "PBEsol": -1.41, "RPBE": -0.89}, {"member": "1.10 nm, of Rh10Cl", "note": "It has moments in r²SCAN, unlike the bulk in these runs. r²SCAN tends to overestimate a metal's moments, so they may be too large or spurious. Only r²SCAN's values are of a state with spin, as the other methods' final runs have none, which is part of their spread. In r²SCAN its moments gain under 5 meV, and weren't checked on denser k-points, so the state with no spin may be as low. Cl atoms this close in their rows probably repel one another, so they bind more weakly than in a sparser cover, and their overlap may be much of the change in conductance. In r²SCAN two starts ended in different states of the spins. Of the bare film. The methods differ by over half on the largest moment, which is part of their spread.", "r²SCAN": -1.34, "PBEsol": -1.4, "RPBE": -0.87}], "agreement": {"margin": 0.03, "all methods": {"on_each_member's_sign": {"agree": 2, "disagree": 0}, "on_each_pair's_order": {"agree": 0, "disagree": 0, "too_close_to_tell": 1}}, "PBEsol against r²SCAN": {"on_each_member's_sign": {"agree": 2, "disagree": 0}, "on_each_pair's_order": {"agree": 0, "disagree": 0, "too_close_to_tell": 1}, "mean_difference": -0.05, "mean_absolute_difference_as_percent_of_the_mean_size": 3.7, "mean_absolute_difference_in_changes_between_members_as_percent_of_their_mean_size": 66.7}, "RPBE against r²SCAN": {"on_each_member's_sign": {"agree": 2, "disagree": 0}, "on_each_pair's_order": {"agree": 0, "disagree": 0, "too_close_to_tell": 1}, "mean_difference": 0.475, "mean_absolute_difference_as_percent_of_the_mean_size": 35.1, "mean_absolute_difference_in_changes_between_members_as_percent_of_their_mean_size": 33.3}}}]}